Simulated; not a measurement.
{"series": "Paramagnetic pairs with Mg on a site of Hf in Hf₀.₅Zr₀.₅O₂ in hafnia's polar orthorhombic form, with Hf and Zr in alternate (001) planes, at the charge -2", "what_changes": "its partner (a small v is a vacancy)", "about": "These values are gathered from the members' own records, and the series may have further members that aren't given here. A pair of members is compared in the methods that have both. The methods disagree on it if two put it in opposite orders, each by more than any stated margin, and it's otherwise too close to tell if one is within that margin. Signs are counted likewise. A percentage is null where the mean size is within the margin. Agreement between methods doesn't show that they're right.", "quantities": [{"quantity": "the principal hyperfine coupling of ¹⁷⁷Hf, for the shell and along the axis where it's largest in HSE06, in MHz", "methods_and_checks": ["These are calculated by DFT in VASP, in HSE06, a dielectric-dependent PBE0, r²SCAN and PBEsol, all at HSE06's static structure, with no spin–orbit coupling. Even in the hybrids, a small isotropic part can be off by tens of per cent or more for that reason, as each record's tests on radicals show. Each cell has one k-point. For the same spin density a coupling goes as 1/S. Against measured couplings, HSE06's median error in size was 7% for nuclei other than transition-metal guests' own, which passed our check, and 39% for those, which missed it: d³ and d⁵ ions were too small, and the d⁷ and d⁸ ions of Co, Ni and Cu too large."], "members": [{"member": "Ta_Hf, S = 1/2", "note": "a small coupling of Zr is rough; the PAW file's error in its metal's a is large", "HSE06": 2.78, "DD-PBE0": 2.82, "r²SCAN": 2.49, "PBEsol": 2.81}, {"member": "W_Hf, S = 1", "note": "a small coupling of Zr is rough; the PAW file's error in its metal's a is large", "HSE06": 4.75, "DD-PBE0": 4.81, "r²SCAN": 4.41, "PBEsol": 4.83}], "agreement": {"margin": 1.0, "all methods": {"on_each_member's_sign": {"agree": 2, "disagree": 0}, "on_each_pair's_order": {"agree": 1, "disagree": 0}}, "DD-PBE0 against HSE06": {"on_each_member's_sign": {"agree": 2, "disagree": 0}, "on_each_pair's_order": {"agree": 1, "disagree": 0}, "mean_difference": 0.05, "mean_absolute_difference_as_percent_of_the_mean_size": 1.3, "mean_absolute_difference_in_changes_between_members_as_percent_of_their_mean_size": 1.0}, "r²SCAN against HSE06": {"on_each_member's_sign": {"agree": 2, "disagree": 0}, "on_each_pair's_order": {"agree": 1, "disagree": 0}, "mean_difference": -0.315, "mean_absolute_difference_as_percent_of_the_mean_size": 8.4, "mean_absolute_difference_in_changes_between_members_as_percent_of_their_mean_size": 2.5}, "PBEsol against HSE06": {"on_each_member's_sign": {"agree": 2, "disagree": 0}, "on_each_pair's_order": {"agree": 1, "disagree": 0}, "mean_difference": 0.055, "mean_absolute_difference_as_percent_of_the_mean_size": 1.5, "mean_absolute_difference_in_changes_between_members_as_percent_of_their_mean_size": 2.5}}}, {"quantity": "the principal hyperfine coupling of ¹⁷O, for the shell and along the axis where it's largest in HSE06, in MHz", "methods_and_checks": ["These are calculated by DFT in VASP, in HSE06, a dielectric-dependent PBE0, r²SCAN and PBEsol, all at HSE06's static structure, with no spin–orbit coupling. Even in the hybrids, a small isotropic part can be off by tens of per cent or more for that reason, as each record's tests on radicals show. Each cell has one k-point. For the same spin density a coupling goes as 1/S. Against measured couplings, HSE06's median error in size was 7% for nuclei other than transition-metal guests' own, which passed our check, and 39% for those, which missed it: d³ and d⁵ ions were too small, and the d⁷ and d⁸ ions of Co, Ni and Cu too large."], "members": [{"member": "Ta_Hf, S = 1/2", "note": "a small coupling of Zr is rough; the PAW file's error in its metal's a is large", "HSE06": 8.14, "DD-PBE0": 7.82, "r²SCAN": 3.65, "PBEsol": 7.04}, {"member": "W_Hf, S = 1", "note": "a small coupling of Zr is rough; the PAW file's error in its metal's a is large", "HSE06": 6.77, "DD-PBE0": 6.61, "r²SCAN": 1.86, "PBEsol": 7.0}], "agreement": {"margin": 1.0, "all methods": {"on_each_member's_sign": {"agree": 2, "disagree": 0}, "on_each_pair's_order": {"agree": 0, "disagree": 0, "too_close_to_tell": 1}}, "DD-PBE0 against HSE06": {"on_each_member's_sign": {"agree": 2, "disagree": 0}, "on_each_pair's_order": {"agree": 1, "disagree": 0}, "mean_difference": -0.24, "mean_absolute_difference_as_percent_of_the_mean_size": 3.2, "mean_absolute_difference_in_changes_between_members_as_percent_of_their_mean_size": 11.7}, "r²SCAN against HSE06": {"on_each_member's_sign": {"agree": 2, "disagree": 0}, "on_each_pair's_order": {"agree": 1, "disagree": 0}, "mean_difference": -4.7, "mean_absolute_difference_as_percent_of_the_mean_size": 63.0, "mean_absolute_difference_in_changes_between_members_as_percent_of_their_mean_size": 30.7}, "PBEsol against HSE06": {"on_each_member's_sign": {"agree": 2, "disagree": 0}, "on_each_pair's_order": {"agree": 0, "disagree": 0, "too_close_to_tell": 1}, "mean_difference": -0.435, "mean_absolute_difference_as_percent_of_the_mean_size": 8.9, "mean_absolute_difference_in_changes_between_members_as_percent_of_their_mean_size": 97.1}}}, {"quantity": "the principal hyperfine coupling of ⁹¹Zr, for the shell and along the axis where it's largest in HSE06, in MHz", "methods_and_checks": ["These are calculated by DFT in VASP, in HSE06, a dielectric-dependent PBE0, r²SCAN and PBEsol, all at HSE06's static structure, with no spin–orbit coupling. Even in the hybrids, a small isotropic part can be off by tens of per cent or more for that reason, as each record's tests on radicals show. Each cell has one k-point. For the same spin density a coupling goes as 1/S. Against measured couplings, HSE06's median error in size was 7% for nuclei other than transition-metal guests' own, which passed our check, and 39% for those, which missed it: d³ and d⁵ ions were too small, and the d⁷ and d⁸ ions of Co, Ni and Cu too large."], "members": [{"member": "Ta_Hf, S = 1/2", "note": "a small coupling of Zr is rough; the PAW file's error in its metal's a is large", "HSE06": -10.1, "DD-PBE0": -10.4, "r²SCAN": -8.2, "PBEsol": -8.11}, {"member": "W_Hf, S = 1", "note": "a small coupling of Zr is rough; the PAW file's error in its metal's a is large", "HSE06": -8.4, "DD-PBE0": -8.99, "r²SCAN": -7.49, "PBEsol": -9.68}], "agreement": {"margin": 1.0, "all methods": {"on_each_member's_sign": {"agree": 2, "disagree": 0}, "on_each_pair's_order": {"agree": 0, "disagree": 1}}, "DD-PBE0 against HSE06": {"on_each_member's_sign": {"agree": 2, "disagree": 0}, "on_each_pair's_order": {"agree": 1, "disagree": 0}, "mean_difference": -0.445, "mean_absolute_difference_as_percent_of_the_mean_size": 4.8, "mean_absolute_difference_in_changes_between_members_as_percent_of_their_mean_size": 17.1}, "r²SCAN against HSE06": {"on_each_member's_sign": {"agree": 2, "disagree": 0}, "on_each_pair's_order": {"agree": 0, "disagree": 0, "too_close_to_tell": 1}, "mean_difference": 1.41, "mean_absolute_difference_as_percent_of_the_mean_size": 15.2, "mean_absolute_difference_in_changes_between_members_as_percent_of_their_mean_size": 58.2}, "PBEsol against HSE06": {"on_each_member's_sign": {"agree": 2, "disagree": 0}, "on_each_pair's_order": {"agree": 0, "disagree": 1}, "mean_difference": 0.355, "mean_absolute_difference_as_percent_of_the_mean_size": 17.7, "mean_absolute_difference_in_changes_between_members_as_percent_of_their_mean_size": 192.4}}}]}